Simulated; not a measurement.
{"kind": "a ferroelectric domain wall in a random alloy", "material": "Al₀.₅₀₀Sc₀.₂₅₀B₀.₂₅₀N", "phase": "wurtzite (P6₃mc), whose non-polar parent has flat hexagonal layers. That phase is assumed, and needn't be the stable one, nor switch in practice", "condition": "on its own relaxed lattice", "wall": "180° wall on (10-10), the zigzag inversion boundary IDB*", "method": "Plane-wave PAW DFT at 0 K, with no applied field and no zero-point energy, in the DFT code, whose builds are named with the runs below. The main method is r²SCAN+rVV10, on whose forces the structures were relaxed. The periodic cell has 216 sites and two walls, and is 25 Å long. The learned potential PET-MAD proposed some starts and steps.", "no_result": "On relaxing in r²SCAN+rVV10, even a single domain didn't stay polar throughout. In its two polarities, 0 and 2 of its 54 rows went nearly halfway to reversing, or further.", "run_times": ["r²SCAN+rVV10 relaxation of the unit cell, with starts or steps proposed by the learned potential PET-MAD, and its Berry phases (4 atoms): 26 s on 8 vCPUs (AMD EPYC).", "r²SCAN+rVV10 relaxations and elastic bands of a clean wall in the DFT code, with starts or steps proposed by the learned potential PET-MAD (36 atoms): 259 s on 8 vCPUs (AMD EPYC).", "r²SCAN+rVV10 single points, with a search for lower electronic states (36 atoms): 39 s on 8 vCPUs (AMD EPYC).", "r²SCAN+rVV10 relaxations of the alloy's two single domains, in the DFT code, with starts or steps proposed by the learned potential PET-MAD (216 atoms): 915 s on 16 vCPUs (AMD EPYC)."]}